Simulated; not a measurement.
{"material": "P4/nmm LaOBr(001) on Fd-3m Si(100)", "family": "junctions of semiconductors and insulators", "design": {"substrate": "Si", "film": "LaOBr", "fit": 1}, "method": "One abrupt interface between two stoichiometric slabs in vacuum, at 0 K, with the film strained to the substrate. Indices are on the axes of each space group's standard setting. Each crystal was relaxed beforehand in r²SCAN+rVV10 in VASP. The learned potential PET-MAD ranked its faces and endings, and with D3 chose the arrangement, and but for magnetic metals and some other magnets set the film's thinning and inner displacements and each slab's far face, which DFT holds as they are. r²SCAN+rVV10 in our DFT code (PAW, 480 eV, dipole correction) relaxed up to 6 Å on each side of the interface, and the same atoms of each slab alone, for up to three pairs of endings. The values are those of the pair with the highest work of separation less the cost of its two cuts, which is the potential's less what the bare slabs gain in DFT. Band edges are those of the unstrained bulk crystals in HSE06, plus any spin–orbit shift from r²SCAN in VASP, lined up by the atoms' potentials in each slab's middle, and followed to the interface along any field there.", "check_against_measurements": {"summary": "The valence offsets were compared with published measurements on 103 pairs, whatever face was measured, and the conduction offsets on 40, many of them derived from measured gaps. They were 0.91 and 0.93 eV off (root mean square). Half of the valence offsets were within 0.38 eV, but 19 missed by over 1 eV, and the worst by 3.9 eV. Sorted afterwards, those with a face that is said to be made neutral by a partly filled plane, or with a warning of a field, did no better than predicting no change, and those with a gap of over 6 eV were about 1.2 eV off. The work and the dipole are unchecked. About a fifth of the library was added after this comparison: most of its magnets, ordered alloys and semimetals, every crystal of over 24 atoms, and those with Pr, Nd or a noble gas.", "properties": {"valence offset": {"bar": "missed, with a mean error in a change of 0.92 eV, against a bar of 0.35 and 1.76 for predicting no change", "least_change_taken_as_resolved": "0.95 eV"}, "conduction offset": {"bar": "missed, with a mean error in a change of 0.70 eV, against a bar of 0.35 and 1.42 for predicting no change", "least_change_taken_as_resolved": "0.95 eV"}}}, "known_limit": "Our DFT code often warns that a k-mesh, which is shifted off Γ, lacks the crystal's symmetry. For 107 bulk crystals with that warning, the HSE06 gaps were within 0.1 eV of VASP's. Its effect on the slabs is untested.", "warnings": ["Nothing tests how far the two crystals would react in time, or whether this interface could be grown. Other faces, endings or oxygen contents can give very different values."], "substrate": {"formula": "Si", "space_group": "Fd-3m", "lattice_lengths_A": [5.431, 5.431, 5.431], "face": "(100)", "cells_in_the_ending": 1, "outer_planes_before_relaxing": "Si, Si at 1.4 Å, Si at 2.7 Å", "hse06_gap_eV": 1.12, "r2scan_rvv10_gap_without_spin_orbit_coupling_eV": 0.72, "spin_orbit_coupling_included": false, "bare_ionisation_energy_eV": 5.25, "bare_electron_affinity_eV": 4.14}, "film": {"formula": "LaOBr", "space_group": "P4/nmm", "lattice_lengths_A": [4.143, 4.143, 7.401], "face": "(001)", "cells_in_the_ending": 1, "outer_planes_before_relaxing": "Br, La at 1.5 Å, O₂ at 2.7 Å", "on_the_relaxed_bare_face": "each element's outermost atom lies at a depth of 0.0 Å for Br, 1.5 Å for La and 2.7 Å for O", "note": "The lattice lengths are the unstrained crystal's, and the bare levels the strained film's.", "hse06_gap_eV": 5.02, "r2scan_rvv10_gap_without_spin_orbit_coupling_eV": 4.18, "spin_orbit_coupling_included": true, "bare_ionisation_energy_eV": 7.74, "bare_electron_affinity_eV": 2.72}, "fit": "4 cells of LaOBr(001) on 5 of Si(100), with [010] along [01-3], in 73.7 Å² and 167 atoms; the film is strained by +3.6% and +3.6% in the plane and −4.5% along its normal", "values": {"valence_offset_eV": -2.99, "conduction_offset_eV": 0.92, "work_of_separation_J_per_m2": 0.52, "shortest_distance_across_A": 2.57, "interface_dipole_eV": -0.5, "alignment": "straddling (type I), with the lower conduction edge in Si and the higher valence edge in Si"}, "standard_errors": {}, "definitions": {"valence_offset_eV": "The film's valence edge less the substrate's.", "conduction_offset_eV": "The film's conduction edge less the substrate's.", "work_of_separation_J_per_m2": "The energy to part the interface into two relaxed slabs, with the film still strained.", "shortest_distance_across_A": "The shortest distance between an atom of the substrate and one of the film.", "interface_dipole_eV": "How far joining raises the film's levels against the substrate's, from where a common vacuum level puts them."}, "search": ["the learned potential PET-MAD, with D3's dispersion, relaxed 32 placings, and has a work of separation of 0.56 J/m² for this one", "Si ends, before relaxing and in one cell of its face, in Si, Si at 1.4 Å, Si at 2.7 Å", "LaOBr ends, before relaxing and in one cell of its face, in Br, La at 1.5 Å, O₂ at 2.7 Å", "the far face of Si, away from the interface, is capped with hydrogen, which the count of atoms includes"], "other_endings": [], "bonding": "shortest distance across 2.57 Å (Br–Si, the film's atom first); contacts within 1.17 times their covalent radii and 0.7 Å of both atoms' shortest: Br–Si 4.1 per nm² at 2.57–2.65 Å, La–Si 2.7 per nm² at 3.37–3.38 Å", "structure": {"cell_A": [[3.84, 7.681, 0.0], [-7.681, 3.84, 0.0], [0.0, 0.0, 57.6]], "symbols": "Si Si Si Si Si Si Si Si Si Si Si Si Si Si Si Si Si H H Si Si Si Si Si Si Si Si Si Si Si Si Si Si Si Si Si H H Si Si Si Si Si Si Si Si Si Si Si Si Si Si Si Si Si H H Si Si Si Si Si Si Si Si Si Si Si Si Si Si Si Si Si H H Si Si Si Si Si Si Si Si Si Si Si Si Si Si Si Si Si H H Br La O O La Br Br La O O La Br Br La O O La Br Br La O O La Br Br La O O La Br Br La O O La Br Br La O O La Br Br La O O La Br Br La O O La Br Br La O O La Br Br La O O La Br Br La O O La Br", "substrate_atoms": 95, "positions_from_the_learned_potential_A": [[-1.92, 6.06, 7.98], [-3.84, 5.74, 9.27], [-3.84, 3.82, 10.62], [-1.92, 3.84, 11.98], [-1.92, 5.76, 13.33], [-3.84, 5.76, 14.69], [-3.84, 3.84, 16.05], [-1.92, 3.84, 17.41], [-1.92, 5.76, 18.77], [-3.84, 5.76, 20.12], [-3.84, 3.84, 21.48], [-1.92, 3.84, 22.84], [-1.92, 5.76, 24.2], [-3.85, 5.69, 25.51], [-3.94, 3.75, 26.87], [-2.02, 3.83, 28.19], [-2.78, 5.81, 29.19], [-1.93, 7.53, 7.75], [-1.92, 5.5, 6.6], [-1.92, 9.9, 7.98], [-3.84, 9.58, 9.27], [-3.84, 7.66, 10.62], [-1.92, 7.68, 11.98], [-1.92, 9.6, 13.33], [-3.84, 9.6, 14.69], [-3.84, 7.68, 16.05], [-1.92, 7.68, 17.41], [-1.92, 9.6, 18.77], [-3.84, 9.6, 20.12], [-3.84, 7.68, 21.48], [-1.92, 7.68, 22.84], [-1.92, 9.6, 24.2], [-3.84, 9.67, 25.54], [-3.84, 7.67, 26.74], [-2.03, 7.79, 28.22], [-2.56, 9.55, 29.72], [-5.77, 3.69, 7.75], [-1.92, 9.34, 6.6], [-5.76, 6.06, 7.98], [-0.0, 1.9, 9.27], [-3.84, 11.5, 10.62], [-5.76, 3.84, 11.98], [-5.76, 5.76, 13.33], [0.0, 1.92, 14.69], [0.0, 0.0, 16.05], [-5.76, 3.84, 17.41], [-5.76, 5.76, 18.77], [0.0, 1.92, 20.12], [-7.68, 3.84, 21.48], [-5.76, 3.84, 22.84], [-5.76, 5.76, 24.2], [-0.0, 1.95, 25.56], [0.03, 0.07, 26.97], [-5.76, 3.81, 28.4], [-5.12, 5.73, 29.71], [-5.77, 7.53, 7.75], [-5.76, 5.5, 6.6], [1.92, 6.06, 7.98], [-0.0, 5.74, 9.27], [0.0, 3.82, 10.62], [1.92, 3.84, 11.98], [1.92, 5.76, 13.33], [0.0, 5.76, 14.69], [-0.0, 3.84, 16.05], [1.92, 3.84, 17.41], [1.92, 5.76, 18.77], [0.0, 5.76, 20.12], [0.0, 3.84, 21.48], [-5.76, 7.68, 22.84], [1.92, 5.76, 24.2], [0.01, 5.78, 25.6], [0.02, 3.85, 26.96], [-5.65, 7.56, 28.23], [2.77, 5.72, 29.22], [1.91, 7.53, 7.75], [1.92, 5.5, 6.6], [-1.92, 2.22, 7.98], [-0.0, 9.58, 9.27], [0.0, 7.66, 10.62], [1.92, 7.68, 11.98], [-1.92, 1.92, 13.33], [-3.84, 1.92, 14.69], [-0.0, 7.68, 16.05], [1.92, 7.68, 17.41], [-1.92, 1.92, 18.77], [-3.84, 1.92, 20.12], [0.0, 7.68, 21.48], [1.92, 7.68, 22.84], [-1.92, 1.92, 24.2], [0.0, 9.53, 25.55], [0.01, 7.68, 27.03], [1.97, 7.81, 28.42], [-1.42, 2.16, 29.69], [-1.93, 3.69, 7.75], [-1.92, 1.66, 6.6], [1.12, 7.24, 51.0], [-3.68, 2.43, 49.46], [-0.79, 8.2, 48.34], [-1.76, 1.48, 48.34], [1.12, 7.24, 47.21], [-3.68, 2.43, 45.76], [1.12, 7.23, 43.84], [-3.68, 2.44, 42.39], [-0.8, 8.19, 41.27], [-1.76, 1.48, 41.27], [1.12, 7.23, 40.15], [-3.68, 2.43, 38.7], [1.12, 7.23, 36.78], [-3.69, 2.47, 35.41], [-0.82, 8.2, 34.18], [-1.77, 1.51, 34.3], [1.14, 7.28, 33.25], [-3.38, 2.25, 31.35], [-0.8, 3.4, 51.0], [-1.76, 6.27, 49.46], [-2.71, 4.36, 48.34], [0.16, 5.32, 48.34], [-0.8, 3.4, 47.21], [-1.76, 6.27, 45.76], [-0.8, 3.39, 43.84], [-1.76, 6.28, 42.39], [-2.72, 4.35, 41.27], [0.16, 5.32, 41.27], [-0.8, 3.39, 40.15], [-1.76, 6.27, 38.7], [-0.8, 3.39, 36.78], [-1.79, 6.26, 35.34], [-2.73, 4.34, 34.18], [0.14, 5.31, 34.21], [-0.8, 3.35, 33.12], [-1.73, 6.05, 31.46], [-2.72, 9.16, 51.0], [0.16, 0.51, 49.46], [3.05, 6.28, 48.34], [-5.6, 3.4, 48.34], [-2.72, 9.16, 47.21], [0.16, 0.51, 45.76], [-2.72, 9.15, 43.84], [0.16, 0.52, 42.39], [3.04, 6.27, 41.27], [-5.6, 3.4, 41.27], [-2.72, 9.15, 40.15], [0.16, 0.51, 38.7], [-2.72, 9.15, 36.78], [0.19, 0.5, 35.37], [3.04, 6.24, 34.33], [-5.53, 3.38, 34.22], [-2.73, 9.18, 33.1], [0.13, 0.38, 31.91], [-4.64, 5.32, 51.0], [2.08, 4.35, 49.46], [1.13, 2.44, 48.34], [-3.68, 7.24, 48.34], [-4.64, 5.32, 47.21], [2.08, 4.35, 45.76], [-4.64, 5.31, 43.84], [2.08, 4.36, 42.39], [1.12, 2.43, 41.27], [-3.68, 7.24, 41.27], [-4.64, 5.31, 40.15], [2.08, 4.35, 38.7], [-4.64, 5.31, 36.78], [2.08, 4.35, 35.4], [1.15, 2.47, 34.19], [-3.69, 7.22, 34.12], [-4.67, 5.31, 33.07], [1.94, 4.92, 31.48]], "relaxed_positions_A": [[-1.92, 6.06, 7.98], [-3.84, 5.74, 9.27], [-3.84, 3.82, 10.62], [-1.92, 3.84, 11.98], [-1.92, 5.76, 13.33], [-3.84, 5.76, 14.69], [-3.84, 3.84, 16.05], [-1.92, 3.84, 17.41], [-1.92, 5.76, 18.77], [-3.84, 5.76, 20.12], [-3.84, 3.84, 21.48], [-1.92, 3.84, 22.84], [-1.92, 5.76, 24.2], [-3.85, 5.69, 25.52], [-3.93, 3.75, 26.88], [-2.0, 3.82, 28.2], [-2.76, 5.81, 29.16], [-1.93, 7.53, 7.75], [-1.92, 5.5, 6.6], [-1.92, 9.9, 7.98], [-3.84, 9.58, 9.27], [-3.84, 7.66, 10.62], [-1.92, 7.68, 11.98], [-1.92, 9.6, 13.33], [-3.84, 9.6, 14.69], [-3.84, 7.68, 16.05], [-1.92, 7.68, 17.41], [-1.92, 9.6, 18.77], [-3.84, 9.6, 20.12], [-3.84, 7.68, 21.48], [-1.92, 7.68, 22.84], [-1.92, 9.6, 24.2], [-3.84, 9.67, 25.55], [-3.84, 7.67, 26.74], [-2.03, 7.8, 28.22], [-2.55, 9.57, 29.7], [-5.77, 3.69, 7.75], [-1.92, 9.34, 6.6], [-5.76, 6.06, 7.98], [-0.0, 1.9, 9.27], [-3.84, 11.5, 10.62], [-5.76, 3.84, 11.98], [-5.76, 5.76, 13.33], [0.0, 1.92, 14.69], [0.0, 0.0, 16.05], [-5.76, 3.84, 17.41], [-5.76, 5.76, 18.77], [0.0, 1.92, 20.12], [-7.68, 3.84, 21.48], [-5.76, 3.84, 22.84], [-5.76, 5.76, 24.2], [-0.0, 1.96, 25.56], [0.04, 0.08, 26.98], [-5.74, 3.81, 28.39], [-5.09, 5.73, 29.69], [-5.77, 7.53, 7.75], [-5.76, 5.5, 6.6], [1.92, 6.06, 7.98], [-0.0, 5.74, 9.27], [0.0, 3.82, 10.62], [1.92, 3.84, 11.98], [1.92, 5.76, 13.33], [0.0, 5.76, 14.69], [0.0, 3.84, 16.05], [1.92, 3.84, 17.41], [1.92, 5.76, 18.77], [0.0, 5.76, 20.12], [0.0, 3.84, 21.48], [-5.76, 7.68, 22.84], [1.92, 5.76, 24.2], [0.02, 5.78, 25.61], [0.03, 3.85, 26.97], [-5.64, 7.56, 28.23], [2.79, 5.73, 29.21], [1.91, 7.53, 7.75], [1.92, 5.5, 6.6], [-1.92, 2.22, 7.98], [-0.0, 9.58, 9.27], [0.0, 7.66, 10.62], [1.92, 7.68, 11.98], [-1.92, 1.92, 13.33], [-3.84, 1.92, 14.69], [0.0, 7.68, 16.05], [1.92, 7.68, 17.41], [-1.92, 1.92, 18.77], [-3.84, 1.92, 20.12], [0.0, 7.68, 21.48], [1.92, 7.68, 22.84], [-1.92, 1.92, 24.2], [0.0, 9.53, 25.55], [0.02, 7.68, 27.04], [1.96, 7.83, 28.43], [-1.38, 2.16, 29.7], [-1.93, 3.69, 7.75], [-1.92, 1.66, 6.6], [1.14, 7.24, 50.99], [-3.67, 2.44, 49.45], [-0.78, 8.2, 48.33], [-1.75, 1.48, 48.33], [1.13, 7.24, 47.21], [-3.67, 2.44, 45.76], [1.14, 7.24, 43.83], [-3.67, 2.44, 42.38], [-0.79, 8.2, 41.26], [-1.75, 1.48, 41.26], [1.13, 7.24, 40.14], [-3.67, 2.44, 38.69], [1.14, 7.24, 36.77], [-3.67, 2.46, 35.36], [-0.8, 8.2, 34.17], [-1.75, 1.51, 34.28], [1.16, 7.27, 33.2], [-3.4, 2.27, 31.41], [-0.78, 3.4, 50.99], [-1.75, 6.28, 49.45], [-2.7, 4.36, 48.33], [0.17, 5.32, 48.33], [-0.79, 3.4, 47.21], [-1.74, 6.28, 45.76], [-0.78, 3.4, 43.83], [-1.75, 6.28, 42.38], [-2.71, 4.36, 41.26], [0.17, 5.32, 41.26], [-0.79, 3.4, 40.14], [-1.74, 6.28, 38.69], [-0.78, 3.4, 36.77], [-1.77, 6.26, 35.3], [-2.71, 4.34, 34.16], [0.15, 5.31, 34.2], [-0.79, 3.35, 33.06], [-1.69, 6.1, 31.48], [-2.7, 9.16, 50.99], [0.17, 0.52, 49.45], [3.06, 6.28, 48.33], [-5.59, 3.4, 48.33], [-2.71, 9.16, 47.21], [0.18, 0.52, 45.76], [-2.7, 9.16, 43.83], [0.17, 0.52, 42.38], [3.05, 6.28, 41.26], [-5.59, 3.4, 41.26], [-2.71, 9.16, 40.14], [0.18, 0.52, 38.69], [-2.7, 9.16, 36.77], [0.21, 0.51, 35.31], [3.05, 6.25, 34.31], [-5.52, 3.38, 34.19], [-2.71, 9.18, 33.04], [0.14, 0.4, 31.9], [-4.62, 5.32, 50.99], [2.09, 4.36, 49.45], [1.14, 2.44, 48.33], [-3.67, 7.24, 48.33], [-4.63, 5.32, 47.21], [2.1, 4.36, 45.76], [-4.62, 5.32, 43.83], [2.09, 4.36, 42.38], [1.13, 2.44, 41.26], [-3.67, 7.24, 41.26], [-4.63, 5.32, 40.14], [2.1, 4.36, 38.69], [-4.62, 5.32, 36.77], [2.1, 4.35, 35.34], [1.17, 2.47, 34.16], [-3.68, 7.22, 34.11], [-4.65, 5.31, 33.02], [1.97, 4.84, 31.52]], "largest_force_eV_per_A": 0.042}, "notes_on_the_results": {"warnings": ["In the slab of LaOBr, the elements' potentials have shifted from the bulk's by amounts that differ by 0.29 eV, and their mean places its edges."]}, "run_times": ["structure search with the learned potential PET-MAD and D3 (167 atoms): 347 s on 16 vCPUs (AMD EPYC).", "r²SCAN+rVV10 potentials and edges of a bulk crystal in our DFT code, 2 runs (2 to 6 atoms): 5 to 14 s each on 16 vCPUs (Intel Xeon).", "HSE06 band edges of a bulk crystal in our DFT code, 2 runs (2 to 6 atoms): 6 s each on 16 vCPUs (AMD EPYC, Intel Xeon).", "r²SCAN+rVV10 relaxation of a slab in our DFT code, 3 runs (72 to 167 atoms): 14 to 267 s each on 16 vCPUs (AMD EPYC).", "r²SCAN+rVV10 single point of a slab in our DFT code, 3 runs (72 to 167 atoms): 32 to 295 s each on 16 vCPUs (AMD EPYC, Intel Xeon)."]}